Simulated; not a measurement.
{"formula": "NaLaMgPoO6", "space_group": "P2_1/m", "property": "orbital make-up of the electronic states", "method": {"name": "r²SCAN, with Löwdin's projections of the states", "program": "our DFT code", "known_error": "In our tests on 61 crystals, our DFT code and VASP agreed within 0.05 eV on a centre and 1 point on a share nine times in ten, but another choice of orbitals often changes a share by 10 to 60% of itself, and typically moves a centre by 0.1 eV, or by 0.3 for an early metal's d and 0.7 for a metal's p."}, "notes": ["Our DFT code projects the states on free atoms' orbitals, made orthogonal by Löwdin's method, and our own script averages over energy, so counts and shares are approximate.", "A shell's centre is the mean energy of the middle 80% of its filled states, over all its element's atoms, and its marks are the means around their 10% and 90% points. Its count includes its share of the bonds, so a formally empty shell has one too.", "What a shell has below the lowest energy that is counted, as in the 2s bands of N, O and F, is left out, so its count can be short.", "Energies are from the valence-band top, and states are counted down to −12 eV. A shell may have gaps between its marks, so its centre is a mean and needn't be a level. Weight in a distant band can pull a mark far out, and the centre too.", "The shares of the highest filled and the lowest empty state are means over any states that are degenerate with them. Those within 0.3 eV can differ, since a flatter band nearby can outweigh that state.", "The d shell of La is wide enough to take in part of the neighbours' states, so its weight in the filled states can be too high.", "The f shell of La is empty in the free atom, so its count is mixed in from other states, and its weight in the filled states depends much on the projection.", "These states are calculated without spin–orbit coupling, which would split Po 6p.", "The remaining notes are on the crystal's structure and ground state.", "Nearly all the compounds of Po from which the hull is built are copies of like elements' compounds, so a missing competing phase is likelier than usual."], "caution": "Some of these results are doubtful; see the notes after them.", "structure": {"cell": {"a": 5.683, "b": 5.665, "c": 8.001, "beta": 90.5}, "sites": [["Na", "2e", 0.223, 0.25, 0.0011], ["La", "2e", 0.2471, 0.25, 0.5033], ["Mg", "2e", 0.748, 0.25, 0.7634], ["Po", "2e", 0.7404, 0.25, 0.2373], ["O", "2e", 0.6412, 0.25, 1.0012], ["O", "2e", 0.8244, 0.25, 0.4956], ["O", "4f", 0.0137, 0.0035, 0.7776], ["O", "4f", 0.4957, 0.0038, 0.3111]], "relaxed_in": "r²SCAN", "starting_structure": "a guess, made by putting other elements into another crystal's structure, with its cell estimated from like compounds, by learned potentials and a fit to DFT's volumes"}, "values": {"filled_shells": {"La 5d": {"electrons_per_atom": 1.1, "centre_eV": -2.23, "lower_mark_eV": -4.5, "upper_mark_eV": -0.9}, "La 4f": {"electrons_per_atom": 0.2, "centre_eV": -1.4, "lower_mark_eV": -3.7, "upper_mark_eV": -0.4}, "Po 6p": {"electrons_per_atom": 1.3, "centre_eV": -4.54, "lower_mark_eV": -5.2, "upper_mark_eV": -3.1}, "O 2p": {"electrons_per_atom": 5.0, "centre_eV": -1.72, "lower_mark_eV": -4.4, "upper_mark_eV": -0.4}}, "shares_within_0.3_eV_of_the_valence_band_top_percent": {"O 2p": 96, "La 5d": 1, "La 4f": 1, "the rest": 2}, "shares_within_0.3_eV_of_the_conduction_band_bottom_percent": {"O 2p": 56, "La 5d": 1, "La 4f": 1, "the rest": 42}, "shares_of_the_highest_filled_state_percent": {"O 2p": 98, "La 4f": 2, "the rest": 1}, "shares_of_the_lowest_empty_state_percent": {"O 2p": 52, "La 5d": 1, "La 4f": 1, "the rest": 45}}, "ground_state": {"method": "r²SCAN", "program": "our DFT code", "energy_above_hull_meV_per_atom": 10, "magnetic_order": "none"}, "notes_on_the_results": {"notes": ["The rest of the states lies in shells that aren't named, such as most elements' outer s, or in no orbital, as between the atoms. At the conduction-band bottom it is so large that the named shells are a poor description. Most metals' empty p shells aren't projected on, so their neighbours' counts and shares take in part of that weight.", "The remaining notes are on the crystal's structure and ground state.", "Spin–orbit coupling narrows the gap in r²SCAN little, if at all. In our tests on such compounds of Pb, Bi or Po, that gap was typically 20 to 30% narrower than HSE06's, which may itself be too wide."]}, "run_times": {"this_property": ["Our DFT code, r²SCAN single point with density of states (20 atoms, 75 k-points, 700-point k-mesh for the density of states): 43 s on 16 vCPUs (Intel Xeon)."]}}